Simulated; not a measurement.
{"property": "how strain changes a point defect's energies", "host": "zinc-blende BN", "formula": "BN", "defect": "O on a site of N", "symbol": "O_N", "method": "Plane-wave PAW DFT, in a supercell of 256 sites with one k-point away from Γ, Gaussian smearing of 0.01 eV and no symmetry, at 0 K and without vibrations, dispersion or spin–orbit coupling. Each charge starts from its own lowest site, structure and spin, which a search of many sites, rebonded shapes and random moves had found in r²SCAN and HSE06, without strain and with an older build. HSE06 relaxed the atoms to 0.005 eV/Å without strain, and to 0.01 at each strain of the series. DD-r²SCAN and r²SCAN each moved the atoms again, without strain. Each method has its own lattice and elastic constants, and its cutoff's middle is 510 eV in HSE06, 570 eV in DD-r²SCAN and 570 eV in r²SCAN. DD-r²SCAN is a dielectric-dependent global hybrid on r²SCAN, whose 22.4% of exact exchange is the inverse of r²SCAN's optical permittivity. G₀W₀ gives only the slope of the host's gap, on r²SCAN's orbitals and lattice and among 6×6×6 k-points. Each relaxed cell was searched for lower electronic states. A strained one starts from the unstrained structure and magnetic order, so another form may come lower under strain. Dipoles come from the stress less the perfect supercell's, averaged over the defect's own symmetry. Charged formation energies have Kumagai and Oba's correction, with r²SCAN's static permittivity and its slope in the strain. Their dipoles take the band edge's own slope, in place of the program's estimated offset.", "known_error": "Against measurements, and as a share of their mean size, HSE06 missed the volumes of 12 dopants in Si, Ge, GaAs and diamond by 20% on average, the pressure shifts of 16 levels in Si, Ge, GaAs and InP by 19%, and the traceless dipoles of 6 defects in Si and diamond by 26%, with every clear sign right. Most of those levels' shifts are largely the band's own. No other host was checked, and so no oxide or nitride.", "definitions": "Strain and stress are positive in tension. The conventional cell's a lies along x and its b in the plane of x and y, and tensors are listed as xx, yy, zz, yz, xz and xy. The elastic dipole is minus the formation energy's slope in the strain, with the atoms' chemical potentials fixed. The relaxation volume is that energy's slope in the pressure, where 1 Å³ is 6.24 meV/GPa. It's the crystal's change of volume at a fixed number of sites. An atom's listed neighbours are only its nearest, and may leave out bonds that are over about a tenth longer. A charged defect's values depend on where its electrons go, and have the Fermi level tied to the valence band's top unless they name the conduction band. Where a strain splits either edge, dipoles and slopes take its mean, while the series takes the highest valence state and the lowest conduction one. Under biaxial strain the crystal is a film on the named plane with a free face, and under uniaxial stress a bar along the named direction with free sides, both by linear elasticity. Slopes are for the printed orientation under each equivalent plane or direction. The series takes at each sign the one that lowers the energy most, as if the defect could turn. Each charge is oriented and turned by itself, so the difference of two charges' printed slopes needn't be a level's.", "notes": [], "host_crystal": {"space_group": "F-43m", "a_b_c_Å": {"HSE06": [3.596, 3.596, 3.596], "DD-r²SCAN": [3.592, 3.592, 3.592], "r²SCAN": [3.61, 3.61, 3.61]}, "volume_per_atom_Å3": {"HSE06": 5.81, "DD-r²SCAN": 5.79, "r²SCAN": 5.88}, "bulk_modulus_GPa": {"HSE06": 404, "DD-r²SCAN": 411, "r²SCAN": 390}, "elastic_constants_in_HSE06_GPa": {"C11": 841, "C12": 186, "C44": 482}, "band_gap_eV": {"HSE06": 5.8, "DD-r²SCAN": 6.7, "r²SCAN": 5.0}, "gap_under_pressure_meV_per_GPa": {"HSE06": 3.3, "DD-r²SCAN": 3.8, "r²SCAN": 3.3, "G₀W₀": 5.0}, "dipole_to_add_per_unit_charge_for_the_conduction_band_in_HSE06_eV": [1.3, 1.3, 1.3, 0.0, 0.0, 0.0]}, "states": [{"charge": 1, "net_spin_μB": 0, "structure_in_HSE06": {"point_group_within_0.04_Å": "-43m", "in_words": "One O has 4 B at 1.64 Å, and lies on a site of N, which in the perfect crystal has 4 neighbours at a mean 1.56 Å.", "nearest_atoms_Å": ["O 0.00 0.00 0.00", "B -0.94 0.94 -0.94", "B -0.94 -0.94 0.94", "B 0.94 0.94 0.94", "B 0.94 -0.94 -0.94"]}, "Bader_charges_and_volumes_in_HSE06": "O -1.57 e and 9.2 Å³; the perfect host's B +2.24 e and 1.5 Å³; the perfect host's N -2.24 e and 10.1 Å³", "elastic_dipole_eV": {"HSE06": [1.1, 1.1, 1.1, 0.0, 0.0, 0.0], "DD-r²SCAN": [0.9, 0.9, 0.9, 0.0, 0.0, 0.0], "r²SCAN": [1.2, 1.2, 1.2, 0.0, 0.0, 0.0]}, "relaxation_volume_Å3": {"HSE06": 0.4, "DD-r²SCAN": 0.4, "r²SCAN": 0.5}, "relaxation_volume_with_the_Fermi_level_at_the_conduction_band_Å3": {"HSE06": 1.0, "DD-r²SCAN": 1.0, "r²SCAN": 1.0}, "slopes_of_the_formation_energy": {"meV_per_%_of_biaxial_strain": {"(0 0 1), (0 1 0), (1 0 0)": {"HSE06": -17, "DD-r²SCAN": -15, "r²SCAN": -19}}, "meV_per_%_of_strain_under_uniaxial_stress": {"[1 1 0], [1 -1 0], [1 0 -1], [0 1 1], [0 1 -1], [1 0 1]": {"HSE06": -8, "DD-r²SCAN": -8, "r²SCAN": -10}}}}, {"charge": -1, "net_spin_μB": 0, "structure_in_HSE06": {"point_group_within_0.04_Å": "m", "in_words": "One O has 3 B at 1.52 to 1.53 Å, and lies 0.20 Å from a site of N, which in the perfect crystal has 4 neighbours at a mean 1.56 Å. The host's other largest moves are B by 0.59 Å and B by 0.52 Å.", "nearest_atoms_Å": ["O 0.00 0.00 0.00", "B -1.00 0.81 -0.82", "B 0.81 0.81 1.00", "B 0.81 -1.00 -0.82", "B -1.36 -1.36 1.34", "B -2.51 -2.51 1.30"]}, "Bader_charges_and_volumes_in_HSE06": "O -1.61 e and 9.3 Å³", "elastic_dipole_eV": {"HSE06": [10.3, 10.3, 14.5, -1.2, -1.2, 6.8], "DD-r²SCAN": [10.5, 10.5, 14.8, -1.1, -1.1, 7.1], "r²SCAN": [10.0, 10.0, 14.3, -1.1, -1.1, 6.8]}, "relaxation_volume_Å3": {"HSE06": 4.6, "DD-r²SCAN": 4.7, "r²SCAN": 4.7}, "relaxation_volume_with_the_Fermi_level_at_the_conduction_band_Å3": {"HSE06": 4.1, "DD-r²SCAN": 4.1, "r²SCAN": 4.1}, "slopes_of_the_formation_energy": {"meV_per_%_of_biaxial_strain": {"(0 0 1)": {"HSE06": -141, "DD-r²SCAN": -146, "r²SCAN": -139}, "(0 1 0), (1 0 0)": {"HSE06": -202, "DD-r²SCAN": -208, "r²SCAN": -200}}, "meV_per_%_of_strain_under_uniaxial_stress": {"[1 1 0]": {"HSE06": -139, "DD-r²SCAN": -144, "r²SCAN": -137}, "[1 -1 0]": {"HSE06": -4, "DD-r²SCAN": -3, "r²SCAN": -2}, "[1 0 -1], [0 1 -1]": {"HSE06": -114, "DD-r²SCAN": -116, "r²SCAN": -112}, "[0 1 1], [1 0 1]": {"HSE06": -90, "DD-r²SCAN": -94, "r²SCAN": -90}}}}], "levels": [{"transition": "(+1/-1)", "above_the_valence_band_eV": {"HSE06": 5.45, "DD-r²SCAN": 5.93, "r²SCAN": 4.8}, "growth_of_its_distance_from_the_valence_band_meV_per_GPa": {"HSE06": 13, "DD-r²SCAN": 13, "r²SCAN": 13}, "growth_of_its_distance_from_the_conduction_band_meV_per_GPa": {"HSE06": -10, "DD-r²SCAN": -10, "r²SCAN": -10}}], "agreement_of_the_methods": "Each of the defect's volumes and slopes has 3 methods. Of the 12 that aren't close to zero, they agree on every sign, and their range is a median 4% of the largest size. They agree on the order of the charges' volumes.", "series_in_HSE06": {"hydrostatic_pressure": {"volume_change_%": [-1.5, 0.0, 1.5], "pressure_GPa": [6.24, 0.0, -5.89], "band_gap_eV": [5.824, 5.805, 5.784], "charge_+1": {"change_in_formation_energy_meV": [17, 0, -17], "the_same_at_the_conduction_band_meV": [36, 0, -38], "mean_distance_from_O_to_its_4_nearest_B_Å": [1.626, 1.636, 1.647]}, "charge_-1": {"change_in_formation_energy_meV": [174, 0, -176], "mean_distance_from_O_to_its_3_nearest_B_Å": [1.518, 1.525, 1.532]}, "(+1/-1)_above_the_valence_band_eV": [5.528, 5.449, 5.37]}, "biaxial_strain_on_(0 0 1)_unless_another_is_named": {"strain_%": [-2.0, -1.0, 0.0, 1.0, 2.0], "stress_GPa": [-20.32, -9.8, 0.0, 9.12, 17.6], "volume_change_per_unit_strain": 1.56, "band_gap_eV": [5.566, 5.687, 5.805, 5.522, 5.257], "rise_of_the_valence_top_beyond_its_mean_slope_meV": [110, 52, 0, 95, 186], "what_spin–orbit_coupling_would_add_to_that_rise_meV": [-1, -1, 0, -8, -7], "charge_+1": {"change_in_formation_energy_meV": [133, 66, 0, 75, 140], "the_same_at_the_conduction_band_meV": [-105, -51, 0, -208, -408], "mean_distance_from_O_to_its_4_nearest_B_Å": [1.615, 1.626, 1.636, 1.647, 1.658]}, "charge_-1": {"plane": ["(0 0 1)", "(0 0 1)", null, "(0 1 0)", "(0 1 0)"], "change_in_formation_energy_meV": [158, 86, 0, -302, -607], "mean_distance_from_O_to_its_3_nearest_B_Å": [1.51, 1.518, 1.525, 1.532, 1.539]}, "(+1/-1)_above_the_valence_band_eV": [5.461, 5.459, 5.449, 5.261, 5.076]}, "uniaxial_stress_along_[1 1 0]_unless_another_is_named": {"strain_%": [-1.0, 0.0, 1.0], "stress_GPa": [-9.84, 0.0, 9.25], "volume_change_per_unit_strain": 0.79, "band_gap_eV": [5.718, 5.805, 5.655], "rise_of_the_valence_top_beyond_its_mean_slope_meV": [53, 0, 47], "what_spin–orbit_coupling_would_add_to_that_rise_meV": [-7, 0, -7], "charge_+1": {"change_in_formation_energy_meV": [60, 0, 36], "the_same_at_the_conduction_band_meV": [-26, 0, -113], "mean_distance_from_O_to_its_4_nearest_B_Å": [1.631, 1.636, 1.642]}, "charge_-1": {"direction": ["[1 -1 0]", null, "[1 1 0]"], "change_in_formation_energy_meV": [-51, 0, -192], "mean_distance_from_O_to_its_3_nearest_B_Å": [1.519, 1.525, 1.527]}, "(+1/-1)_above_the_valence_band_eV": [5.394, 5.449, 5.335]}}, "run_times": ["HSE06 relaxation and search for lower states of the perfect supercell, in the DFT code (256 atoms): 29 s on one H200.", "HSE06 relaxation and search for lower states, in the DFT code, 2 runs (256 atoms): 28 to 32 s each on one H200.", "HSE06 relaxations and searches for lower states under strain of the perfect supercell, in the DFT code (256 atoms): 44 s on one H100.", "HSE06 relaxations and searches for lower states under strain of the perfect supercell, in the DFT code, 4 runs (256 atoms): 42 to 103 s each on one H200.", "HSE06 relaxations and searches for lower states under strain, in the DFT code, 2 runs (256 atoms): 172 to 176 s each on one H200.", "DD-r²SCAN relaxation and search for lower states of the perfect supercell, in the DFT code (256 atoms): 29 s on one H200.", "DD-r²SCAN relaxation and search for lower states, in the DFT code, 2 runs (256 atoms): 31 to 32 s each on one H200.", "r²SCAN relaxation and search for lower states of the perfect supercell, in the DFT code (256 atoms): 100 s on 8 vCPUs (AMD EPYC).", "r²SCAN relaxation and search for lower states, in the DFT code, 2 runs (256 atoms): 98 to 206 s each on 8 vCPUs (AMD EPYC)."]}